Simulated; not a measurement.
{"material": "P-3m1 PtS₂(0001) on R3m InSe(0001)", "family": "junctions of semiconductors and insulators", "design": {"substrate": "InSe R3m", "film": "PtS2", "fit": 1}, "method": "One abrupt interface between two stoichiometric slabs in vacuum, at 0 K, with the film strained to the substrate. Indices are on the axes of each space group's standard setting. Each crystal was relaxed beforehand in r²SCAN+rVV10 in VASP. The learned potential PET-MAD ranked its faces and endings, and with D3 chose the arrangement, and but for magnetic metals and some other magnets set the film's thinning and inner displacements and each slab's far face, which DFT holds as they are. r²SCAN+rVV10 in our DFT code (PAW, 480 eV, dipole correction) relaxed up to 6 Å on each side of the interface, and the same atoms of each slab alone, for up to three pairs of endings. The values are those of the pair with the highest work of separation less the cost of its two cuts, which is the potential's less what the bare slabs gain in DFT. Band edges are those of the unstrained bulk crystals in HSE06, plus any spin–orbit shift from r²SCAN in VASP, lined up by the atoms' potentials in each slab's middle, and followed to the interface along any field there.", "check_against_measurements": {"summary": "The valence offsets were compared with published measurements on 103 pairs, whatever face was measured, and the conduction offsets on 40, many of them derived from measured gaps. They were 0.91 and 0.93 eV off (root mean square). Half of the valence offsets were within 0.38 eV, but 19 missed by over 1 eV, and the worst by 3.9 eV. Sorted afterwards, those with a face that is said to be made neutral by a partly filled plane, or with a warning of a field, did no better than predicting no change, and those with a gap of over 6 eV were about 1.2 eV off. The work and the dipole are unchecked. About a fifth of the library was added after this comparison: most of its magnets, ordered alloys and semimetals, every crystal of over 24 atoms, and those with Pr, Nd or a noble gas.", "properties": {"valence offset": {"bar": "missed, with a mean error in a change of 0.92 eV, against a bar of 0.35 and 1.76 for predicting no change", "least_change_taken_as_resolved": "0.95 eV"}, "conduction offset": {"bar": "missed, with a mean error in a change of 0.70 eV, against a bar of 0.35 and 1.42 for predicting no change", "least_change_taken_as_resolved": "0.95 eV"}}}, "known_limit": "Our DFT code often warns that a k-mesh, which is shifted off Γ, lacks the crystal's symmetry. For 107 bulk crystals with that warning, the HSE06 gaps were within 0.1 eV of VASP's. Its effect on the slabs is untested.", "warnings": ["Nothing tests how far the two crystals would react in time, or whether this interface could be grown. Other faces, endings or oxygen contents can give very different values."], "substrate": {"formula": "InSe", "space_group": "R3m", "lattice_lengths_A": [4.022, 4.022, 25.297], "face": "(0001)", "cells_in_the_ending": 1, "outer_planes_before_relaxing": "Se, In at 1.3 Å", "on_the_relaxed_bare_face": "each element's outermost atom lies at a depth of 0.0 Å for Se and 1.3 Å for In", "hse06_gap_eV": 1.12, "r2scan_rvv10_gap_without_spin_orbit_coupling_eV": 0.8, "spin_orbit_coupling_included": true, "bare_ionisation_energy_eV": 5.68, "bare_electron_affinity_eV": 4.56}, "film": {"formula": "PtS2", "space_group": "P-3m1", "lattice_lengths_A": [3.556, 3.556, 5.094], "face": "(0001)", "cells_in_the_ending": 1, "outer_planes_before_relaxing": "S, Pt at 1.2 Å, S at 2.5 Å", "on_the_relaxed_bare_face": "each element's outermost atom lies at a depth of 0.0 Å for S and 1.3 Å for Pt", "note": "The lattice lengths are the unstrained crystal's, and the bare levels the strained film's.", "hse06_gap_eV": 1.2, "r2scan_rvv10_gap_without_spin_orbit_coupling_eV": 0.73, "spin_orbit_coupling_included": true, "bare_ionisation_energy_eV": 5.94, "bare_electron_affinity_eV": 4.74}, "fit": "4 cells of PtS₂(0001) on 3 of InSe(0001), with [2-1-10] along [10-10], in 42.0 Å² and 96 atoms; the film is strained by −2.1% and −2.1% in the plane and +3.1% along its normal", "values": {"valence_offset_eV": -0.2, "conduction_offset_eV": -0.12, "work_of_separation_J_per_m2": 0.24, "shortest_distance_across_A": 3.44, "interface_dipole_eV": 0.06, "alignment": "between types I and II, as the two conduction edges are nearly level"}, "standard_errors": {}, "definitions": {"valence_offset_eV": "The film's valence edge less the substrate's.", "conduction_offset_eV": "The film's conduction edge less the substrate's.", "work_of_separation_J_per_m2": "The energy to part the interface into two relaxed slabs, with the film still strained.", "shortest_distance_across_A": "The shortest distance between an atom of the substrate and one of the film.", "interface_dipole_eV": "How far joining raises the film's levels against the substrate's, from where a common vacuum level puts them."}, "search": ["the learned potential PET-MAD, with D3's dispersion, relaxed 32 placings, and has a work of separation of 0.28 J/m² for this one", "InSe ends, before relaxing and in one cell of its face, in Se, In at 1.3 Å", "PtS₂ ends, before relaxing and in one cell of its face, in S, Pt at 1.2 Å, S at 2.5 Å"], "other_endings": [], "bonding": "shortest distance across 3.44 Å (S–Se, the film's atom first); contacts within 1.17 times their covalent radii and 0.7 Å of both atoms' shortest: none", "structure": {"cell_A": [[0.0, 6.966, 0.0], [-6.033, -3.483, 0.0], [0.0, 0.0, 64.0]], "symbols": "Se In In Se Se In In Se Se In In Se Se In In Se Se In In Se Se In In Se Se In In Se Se In In Se Se In In Se S Pt S S Pt S S Pt S S Pt S S Pt S S Pt S S Pt S S Pt S S Pt S S Pt S S Pt S S Pt S S Pt S S Pt S S Pt S S Pt S S Pt S S Pt S S Pt S S Pt S", "substrate_atoms": 36, "positions_from_the_learned_potential_A": [[-2.01, 3.49, 7.54], [-4.02, 2.33, 8.81], [-4.02, 2.32, 11.61], [-0.0, 0.0, 12.88], [-4.02, 2.32, 15.98], [-2.01, 1.16, 17.25], [-2.01, 1.16, 20.04], [-4.02, 2.32, 21.31], [-2.01, 1.16, 24.41], [-4.02, -0.0, 25.68], [-0.0, 0.0, 28.48], [-2.03, 1.15, 29.74], [-4.02, 0.01, 7.54], [-6.03, -1.15, 8.81], [-0.0, 2.32, 11.61], [-2.01, 3.48, 12.88], [-0.0, 2.32, 15.98], [-4.02, -2.32, 17.25], [-4.02, -2.32, 20.04], [0.0, 2.32, 21.31], [-4.02, -2.32, 24.41], [-0.0, 0.0, 25.69], [-2.02, 3.48, 28.49], [-4.03, -2.32, 29.75], [-6.03, -3.48, 7.54], [-2.01, -1.15, 8.81], [-2.01, -1.16, 11.61], [-4.02, 0.0, 12.88], [-2.01, -1.16, 15.98], [-6.03, 1.16, 17.25], [0.0, 4.64, 20.04], [-2.01, -1.16, 21.31], [-0.0, 4.64, 24.41], [-2.01, 3.48, 25.69], [-4.02, -0.02, 28.46], [-6.02, 1.15, 29.72], [-2.95, 1.12, 56.46], [-4.96, 1.12, 55.18], [-3.95, 2.86, 53.93], [-2.95, 1.12, 51.24], [-4.96, 1.12, 49.97], [-3.95, 2.86, 48.7], [-2.95, 1.12, 45.99], [-4.96, 1.12, 44.72], [-3.95, 2.86, 43.45], [-2.95, 1.12, 40.74], [-4.96, 1.12, 39.47], [-3.95, 2.86, 38.2], [-2.96, 1.12, 35.5], [-4.96, 1.12, 34.23], [-3.95, 2.85, 32.95], [-2.95, 4.6, 56.46], [-4.96, -2.37, 55.18], [-3.95, -0.62, 53.93], [-2.95, 4.61, 51.24], [-4.96, -2.36, 49.97], [-3.95, -0.62, 48.7], [-2.95, 4.61, 45.99], [-4.96, -2.36, 44.72], [-3.95, -0.62, 43.45], [-2.95, 4.61, 40.74], [-4.96, -2.36, 39.47], [-3.95, -0.62, 38.2], [-2.94, 4.6, 35.5], [-4.95, -2.37, 34.23], [-3.95, -0.62, 32.95], [-5.97, -0.62, 56.46], [-1.94, 2.86, 55.18], [-0.94, 4.6, 53.93], [-5.96, -0.62, 51.24], [-1.94, 2.86, 49.97], [-0.94, 4.6, 48.7], [-5.96, -0.62, 45.99], [-1.94, 2.86, 44.72], [-0.94, 4.6, 43.45], [-5.96, -0.62, 40.74], [-1.94, 2.86, 39.47], [-0.94, 4.6, 38.2], [-5.96, -0.63, 35.49], [-1.94, 2.85, 34.24], [-0.95, 4.6, 32.97], [-5.97, 2.86, 56.46], [-1.94, -0.63, 55.18], [-0.94, 1.12, 53.93], [-5.96, 2.87, 51.24], [-1.94, -0.62, 49.97], [-0.94, 1.12, 48.7], [-5.96, 2.87, 45.99], [-1.94, -0.62, 44.72], [-0.94, 1.12, 43.45], [-5.96, 2.87, 40.74], [-1.94, -0.62, 39.47], [-0.94, 1.12, 38.2], [-5.96, 2.86, 35.5], [-1.94, -0.62, 34.24], [-0.92, 1.12, 32.97]], "relaxed_positions_A": [[-2.01, 3.49, 7.54], [-4.02, 2.33, 8.81], [-4.02, 2.32, 11.61], [0.0, 0.0, 12.88], [-4.02, 2.32, 15.98], [-2.01, 1.16, 17.25], [-2.01, 1.16, 20.04], [-4.02, 2.32, 21.31], [-2.01, 1.16, 24.41], [-4.02, -0.0, 25.67], [0.0, 0.0, 28.46], [-2.03, 1.15, 29.72], [-4.02, 0.01, 7.54], [-6.03, -1.15, 8.81], [0.0, 2.32, 11.61], [-2.01, 3.48, 12.88], [0.0, 2.32, 15.98], [-4.02, -2.32, 17.25], [-4.02, -2.32, 20.04], [0.0, 2.32, 21.31], [-4.02, -2.32, 24.41], [-0.0, 0.0, 25.68], [-2.02, 3.48, 28.46], [-4.02, -2.32, 29.74], [-6.03, -3.48, 7.54], [-2.01, -1.15, 8.81], [-2.01, -1.16, 11.61], [-4.02, 0.0, 12.88], [-2.01, -1.16, 15.98], [-6.03, 1.16, 17.25], [0.0, 4.64, 20.04], [-2.01, -1.16, 21.31], [0.0, 4.64, 24.41], [-2.01, 3.48, 25.68], [-4.02, -0.02, 28.44], [-6.02, 1.15, 29.7], [-2.95, 1.11, 56.54], [-4.96, 1.11, 55.26], [-3.96, 2.86, 54.01], [-2.95, 1.12, 51.32], [-4.96, 1.12, 50.05], [-3.95, 2.86, 48.78], [-2.95, 1.12, 46.07], [-4.96, 1.12, 44.8], [-3.95, 2.86, 43.53], [-2.95, 1.12, 40.82], [-4.96, 1.12, 39.55], [-3.95, 2.86, 38.28], [-2.95, 1.12, 35.52], [-4.96, 1.12, 34.26], [-3.96, 2.85, 32.99], [-2.95, 4.6, 56.54], [-4.96, -2.37, 55.26], [-3.96, -0.63, 54.01], [-2.95, 4.6, 51.32], [-4.96, -2.36, 50.05], [-3.95, -0.62, 48.78], [-2.95, 4.6, 46.07], [-4.96, -2.36, 44.8], [-3.95, -0.62, 43.53], [-2.95, 4.6, 40.82], [-4.96, -2.36, 39.55], [-3.95, -0.62, 38.28], [-2.94, 4.6, 35.53], [-4.95, -2.37, 34.27], [-3.96, -0.62, 32.99], [-5.97, -0.63, 56.54], [-1.94, 2.86, 55.26], [-0.94, 4.6, 54.01], [-5.97, -0.62, 51.32], [-1.94, 2.86, 50.05], [-0.94, 4.6, 48.78], [-5.97, -0.62, 46.07], [-1.94, 2.86, 44.8], [-0.94, 4.6, 43.53], [-5.97, -0.62, 40.82], [-1.94, 2.86, 39.55], [-0.94, 4.6, 38.28], [-5.96, -0.63, 35.52], [-1.94, 2.86, 34.27], [-0.95, 4.6, 33.0], [-5.97, 2.86, 56.54], [-1.94, -0.63, 55.26], [-0.94, 1.11, 54.01], [-5.97, 2.86, 51.32], [-1.94, -0.62, 50.05], [-0.94, 1.12, 48.78], [-5.97, 2.86, 46.07], [-1.94, -0.62, 44.8], [-0.94, 1.12, 43.53], [-5.97, 2.86, 40.82], [-1.94, -0.62, 39.55], [-0.94, 1.12, 38.28], [-5.96, 2.86, 35.52], [-1.94, -0.62, 34.27], [-0.92, 1.12, 33.0]], "largest_force_eV_per_A": 0.022}, "run_times": ["structure search with the learned potential PET-MAD and D3 (96 atoms): 127 s on 16 vCPUs (AMD EPYC).", "r²SCAN+rVV10 potentials and edges of a bulk crystal in our DFT code, 2 runs (3 to 4 atoms): 4 to 8 s each on 16 vCPUs (AMD EPYC, Intel Xeon).", "HSE06 band edges of a bulk crystal in our DFT code, 2 runs (3 to 4 atoms): 6 to 13 s each on 16 vCPUs (AMD EPYC, Intel Xeon).", "r²SCAN+rVV10 relaxation of a slab in our DFT code, 3 runs (36 to 96 atoms): 45 to 342 s each on 16 vCPUs (AMD EPYC).", "r²SCAN+rVV10 single point of a slab in our DFT code, 3 runs (36 to 96 atoms): 33 to 158 s each on 16 vCPUs (AMD EPYC)."]}